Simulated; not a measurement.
{"reaction": "Si(CH3)3(N(CH3)2) + SiHCl → CH3N(CH3)Si(CH3)2SiHClCH3", "what": "Insertion in the gas: SiHCl inserts into the Si–CH3 bond.", "about": "One reaction of two uncharged molecules in the gas. The first is a precursor for atomic layer or chemical vapour deposition, a fragment of one or the product of its earlier exchanges, and the other a co-reactant, etchant, by-product or radical that it may meet. Such reactions run where doses overlap, and are only analogues of those on a surface. The reaction was listed by rule, so the same pair may react faster in another way, and its molecules may never have been made. Each is taken as a monomer, though some, such as BH3 and many of Al's, dimerise. Formulas show which atoms are joined, and no multiple bonds.", "method": {"program": "PySCF 2.15.1, in Gaussian basis sets with density fitting. Elements beyond Kr have scalar-relativistic core potentials, and lighter ones no relativity.", "search": "The learned potential OrbMol-v2 searched each molecule's shapes, conformers and spins. It sought the path from random guesses with the bonds half made, and by drawing the free molecules together, and followed each saddle down on both sides. Isomers of one complex are taken to interconvert freely.", "structures": "The lowest few forms of each molecule and the lowest path's saddles were relaxed in ωB97X-D3(BJ), in def2-TZVP with def2-SVP on C and H. So were that path's intermediates, and the reactants' complex and the deepest one where the potential binds them by over 34 kJ/mol, in one whole spin. That functional also gave the harmonic vibrations (by finite differences), the dipoles, the Mayer bond orders and the Hirshfeld charges, whose free atoms are spherical, spin-restricted Hartree–Fock ones.", "energies": "Single points on those structures in def2-TZVPD, with no counterpoise correction. ωB97M-V is the main method, and each molecule has the spin that is lowest in it. Open shells are unrestricted, and so is a singlet saddle, pair's complex or molecule with a partly filled d shell, where ωB97X-D3(BJ) finds that lower. Those states were tested for stability only in that functional, from which the others start. The d⁰ molecules of Cr, Ru and Os were tested too, unless a doubt says otherwise, but are taken as open shells only where all four functionals prefer that by 8 kJ/mol or more, since exact exchange favours it. Other singlet molecules are restricted and untested. r²SCAN has no exact exchange, and usually puts barriers too low. Spin–orbit coupling is left out, but for the levels of free O, OH and halogen atoms, which are from separate first-order PBE0 runs in our DFT code.", "CCSD(T)": "On restricted Hartree–Fock orbitals with a frozen core, in def2-TZVPP, plus MP2's change on going to def2-QZVPP. It isn't extrapolated to a complete basis. Transition metals' outer s and p shells, and the d shells of Ga to Br and In to I, are correlated in these valence bases with no counterpoise correction, which overbinds their saddles and complexes (by up to 26 kJ/mol, or 39%, in a few tests in MP2).", "thermal_terms": "Ideal gases at 1 bar, of rigid rotors with unscaled harmonic vibrations, each in one conformer. The entropy of modes under about 100 cm⁻¹ is damped by Grimme's formula. All the methods share these terms.", "rates": "Transition-state theory from the free reactants over each saddle, with Eckart's tunnelling. That is in series with their meeting, as hard spheres 5 Å across, and with the products' parting, by detailed balance with such a meeting (or for a single product, with its falling apart at kT/h). They're forward rates, in the limit of high pressure, with any complex in a steady state. An error of 10 kJ/mol changes one eightfold at 300 °C. The shared entropies' error can be tenfold too, and isn't in the spread."}, "known_errors": ["Against measurements on small molecules, ωB97M-V missed three of our five marks. Its reaction enthalpies are off by 7 kJ/mol on average (8%) in 27 cases with no transition metal, which passed, and by 20 (24%) in 14 with one, which missed. Its 16 rates of abstraction are off threefold on average, which passed. Its 12 other rates are off twentyfold, and their changes between like cases by 106%, which missed. The worst are its only two of transition metals: Ti(NMe2)4 with NH3 is ten million times too slow, for no known reason, and Fe(CO)4 with H2, which changes spin, 20,000 times too fast. Its 20 activation energies are off by 7 kJ/mol (42%), which missed. In that order CCSD(T), which lacks that Ti case, is off by 6%, 16%, elevenfold, eightfold and 21%. Four more cases have no calculated rate. Nearly all the rates are of silanes and germanes, and none is of Mo, W, Ru, Rh or Ir, nor of an exchange between centres, a silylation, an addition to an oxo or a transfer of O.", "In 47 random cases with a rate, most of them small, a separate search from other random starts gave one over ten times higher in 1 (2%), by 300,000 times, and over ten times lower in 2.", "DFT refines only the potential's lowest saddle for a stage, unless that fails. "], "molecules": {"Si(CH3)3(N(CH3)2)": {"spin": "singlet", "reacting_bonds": ["Si–C 1.87 Å, order 1.13"], "charges_e": ["Si +0.41"], "dipole_D": 0.31, "symmetry_number": 1}, "SiHCl": {"spin": "singlet", "dipole_D": 1.05, "symmetry_number": 1}, "CH3N(CH3)Si(CH3)2SiHClCH3": {"spin": "singlet", "reacting_bonds": ["Si–Si 2.34 Å, order 0.89", "Si–C 1.87 Å, order 1.13"], "charges_e": ["Si +0.31", "Si +0.24"], "dipole_D": 2.18, "symmetry_number": 1}}, "the_parted_bond_in_the_product": "Si–C 3.55 Å, order 0.00", "reaction_enthalpy_at_298_K_kJ_mol": {"ωB97M-V": -177.8, "PW6B95-D3(BJ)": -191.7, "PBE0-D3(BJ)": -207.5, "r²SCAN-D4": -207.1, "CCSD(T)": -186.0, "range": "29.7 kJ/mol, 15% of their mean size", "signs": "agree"}, "of_which_zero_point_kJ_mol": 11.1, "reaction_entropy_at_298_K_J_mol_K": -168.7, "ωB97M-V_reaction_free_energy_at_1_bar_kJ_mol": {"100 °C": -114.2, "200 °C": -96.5, "300 °C": -78.9, "400 °C": -61.3}, "paths": [{"whole_spin": "singlet", "tries": 176, "path": "The lowest found. A lower one may exist.", "stages": [{"saddle_between": "the reactants' complex and the product, by descents on the potential, whose saddle is like this one", "imaginary_mode_cm-1": "303i", "enthalpy_over_the_free_reactants_at_298_K_kJ_mol": {"ωB97M-V": 50.9, "PW6B95-D3(BJ)": 34.7, "PBE0-D3(BJ)": 26.0, "r²SCAN-D4": 24.1, "CCSD(T)": 54.0, "range": "29.9 kJ/mol, 79% of their mean size", "signs": "agree"}, "of_which_zero_point_kJ_mol": 10.9, "entropy_at_298_K_J_mol_K": -200.1, "parting": ["Si–C 2.18 Å, order 0.55"], "forming": ["Si–Si 2.46 Å, order 0.65", "Si–C 2.17 Å, order 0.63"], "charge_on_the_first_reactants_atoms_e": 0.15, "structure_Å": "C 0.00 0.00 0.00; H 0.15 0.69 -0.85; H -0.71 0.49 0.70; H -0.49 -0.91 -0.38; N 1.27 -0.31 0.63; C 1.91 0.88 1.15; H 2.11 1.60 0.33; H 2.87 0.64 1.63; H 1.28 1.41 1.89; Si 1.56 -1.87 1.35; C 3.39 -1.90 1.71; H 3.75 -2.93 1.56; H 3.60 -1.64 2.76; H 3.95 -1.22 1.06; C 0.29 -1.34 3.05; H -0.12 -1.60 4.03; H 0.93 -0.47 3.24; H -0.57 -1.07 2.42; C 0.81 -3.09 0.15; H 1.44 -3.99 0.13; H 0.76 -2.67 -0.87; H -0.20 -3.40 0.45; Si 1.06 -3.36 3.24; H -0.33 -3.85 3.56; Cl 1.89 -3.03 5.15"}], "lowest_complexes_found": [{"what": "the reactants' complex", "enthalpy_over_the_free_reactants_at_298_K_kJ_mol": {"ωB97M-V": -118.2, "PW6B95-D3(BJ)": -121.6, "PBE0-D3(BJ)": -126.1, "r²SCAN-D4": -124.4, "range": "7.9 kJ/mol, 6% of their mean size", "signs": "agree"}, "entropy_at_298_K_J_mol_K": -197.0, "parting": ["Si–C 1.86 Å, order 1.19"], "forming": ["Si–Si 3.07 Å, order 0.04", "Si–C 3.34 Å, order 0.00"], "other_bonds_between_the_two": ["N–Si 2.02 Å, order 0.61"], "charge_on_the_first_reactants_atoms_e": 0.32}]}], "rates": {"°C": [100, 200, 300, 400], "log10_rate_constant_cm3_per_molecule_and_s": {"ωB97M-V": [-24.0, -22.3, -21.1, -20.3], "PW6B95-D3(BJ)": [-21.7, -20.5, -19.7, -19.1], "PBE0-D3(BJ)": [-20.5, -19.5, -18.9, -18.4], "r²SCAN-D4": [-20.2, -19.3, -18.7, -18.2], "CCSD(T)": [-24.4, -22.6, -21.4, -20.6], "range": [4.2, 3.3, 2.7, 2.4]}, "ωB97M-V_log10_chance_per_collision": [-14.5, -12.9, -11.8, -11.0], "ωB97M-V_limited_at_300_°C_by": "a saddle", "ωB97M-V_tunnelling_factor_at_the_highest_saddle": [1.1, 1.0, 1.0, 1.0]}, "doubts": ["A single product has to lose its energy in collisions, so at a reactor's low pressure the rate can be far lower, or the product may fall apart in another way."], "run_times": ["search over shapes, conformers and spins, with the learned potential OrbMol-v2, 2 runs (3 to 22 atoms): 14 to 74 s each on 4 vCPUs (AMD EPYC).", "ωB97X-D3(BJ) relaxations and vibrations, and single points in four functionals, in PySCF, 2 runs (22 to 25 atoms): 660 to 3,591 s each on 8 vCPUs (AMD EPYC, Intel Xeon).", "ωB97X-D3(BJ) relaxations and vibrations, and single points in four functionals, in PySCF (3 atoms): 33 s on 4 vCPUs (AMD EPYC).", "search over shapes, conformers and spins, with the learned potential OrbMol-v2 (25 atoms): 103 s on 16 vCPUs (AMD EPYC).", "search for a reaction's path, with the learned potential OrbMol-v2, 2 runs (25 atoms): 941 to 1,076 s each on 16 vCPUs (AMD EPYC).", "ωB97X-D3(BJ) saddle search and vibrations, and single points in four functionals, in PySCF (25 atoms): 2,024 s on 8 vCPUs (AMD EPYC).", "ωB97X-D3(BJ) relaxation of a complex, its vibrations, and single points in four functionals, in PySCF (25 atoms): 2,054 s on 8 vCPUs (AMD EPYC).", "CCSD(T) in a triple-zeta basis, and MP2 in that and a quadruple-zeta one, in PySCF, 3 runs (22 to 25 atoms): 2,165 to 12,467 s each on 32 vCPUs (AMD EPYC, Intel Xeon).", "CCSD(T) in a triple-zeta basis, and MP2 in that and a quadruple-zeta one, in PySCF (3 atoms): 40 s on 4 vCPUs (AMD EPYC)."]}